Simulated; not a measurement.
{"material": "R-3m RbDyO₂(0001) on I4/mcm SrS₂(112)", "family": "junctions of semiconductors and insulators", "design": {"substrate": "SrS2", "film": "RbDyO2", "fit": 1}, "method": "One abrupt interface between two stoichiometric slabs in vacuum, at 0 K, with the film strained to the substrate. Indices are on the axes of each space group's standard setting. Each crystal was relaxed beforehand in r²SCAN+rVV10 in VASP. The learned potential PET-MAD ranked its faces and endings, and with D3 chose the arrangement, and but for magnetic metals and some other magnets set the film's thinning and inner displacements and each slab's far face, which DFT holds as they are. r²SCAN+rVV10 in our DFT code (PAW, 480 eV, dipole correction) relaxed up to 6 Å on each side of the interface, and the same atoms of each slab alone, for up to three pairs of endings. The values are those of the pair with the highest work of separation less the cost of its two cuts, which is the potential's less what the bare slabs gain in DFT. Band edges are those of the unstrained bulk crystals in HSE06, plus any spin–orbit shift from r²SCAN in VASP, lined up by the atoms' potentials in each slab's middle, and followed to the interface along any field there.", "check_against_measurements": {"summary": "The valence offsets were compared with published measurements on 103 pairs, whatever face was measured, and the conduction offsets on 40, many of them derived from measured gaps. They were 0.91 and 0.93 eV off (root mean square). Half of the valence offsets were within 0.38 eV, but 19 missed by over 1 eV, and the worst by 3.9 eV. Sorted afterwards, those with a face that is said to be made neutral by a partly filled plane, or with a warning of a field, did no better than predicting no change, and those with a gap of over 6 eV were about 1.2 eV off. The work and the dipole are unchecked. About a fifth of the library was added after this comparison: most of its magnets, ordered alloys and semimetals, every crystal of over 24 atoms, and those with Pr, Nd or a noble gas.", "properties": {"valence offset": {"bar": "missed, with a mean error in a change of 0.92 eV, against a bar of 0.35 and 1.76 for predicting no change", "least_change_taken_as_resolved": "0.95 eV"}, "conduction offset": {"bar": "missed, with a mean error in a change of 0.70 eV, against a bar of 0.35 and 1.42 for predicting no change", "least_change_taken_as_resolved": "0.95 eV"}}}, "known_limit": "Where our DFT code holds a lanthanide's 4f shell in the core, it uses pslibrary's PAW files with an added f projector. That projector was set by agreement with VASP, so a repeat in VASP isn't wholly independent. Our DFT code often warns that a k-mesh, which is shifted off Γ, lacks the crystal's symmetry. For 107 bulk crystals with that warning, the HSE06 gaps were within 0.1 eV of VASP's. Its effect on the slabs is untested.", "warnings": ["The 4f electrons of Dy are held in the core, as for a trivalent atom, by pslibrary's PAW files with an added f projector that was set by agreement with VASP.", "Nothing tests how far the two crystals would react in time, or whether this interface could be grown. Other faces, endings or oxygen contents can give very different values."], "caution": "Some of these results are doubtful; see the notes after them.", "substrate": {"formula": "SrS2", "space_group": "I4/mcm", "lattice_lengths_A": [6.103, 6.103, 7.635], "face": "(112)", "cells_in_the_ending": 1, "outer_planes_before_relaxing": "S, Sr₂S₂ at 0.7 Å, S at 1.4 Å, S at 2.9 Å", "on_the_relaxed_bare_face": "each element's outermost atom lies at a depth of 0.0 Å for S and 0.8 Å for Sr", "hse06_gap_eV": 2.38, "r2scan_rvv10_gap_without_spin_orbit_coupling_eV": 1.68, "spin_orbit_coupling_included": true, "bare_ionisation_energy_eV": 4.36, "bare_electron_affinity_eV": 1.98}, "film": {"formula": "RbDyO2", "space_group": "R-3m", "lattice_lengths_A": [3.466, 3.466, 19.428], "face": "(0001)", "cells_in_the_ending": 2, "outer_planes_before_relaxing": "Rb, O₂ at 2.1 Å", "on_the_relaxed_bare_face": "each element's outermost atom lies at a depth of 0.0 Å for Rb, 1.8 Å for O and 2.9 Å for Dy", "note": "The lattice lengths are the unstrained crystal's, and the bare levels the strained film's.", "hse06_gap_eV": 5.04, "r2scan_rvv10_gap_without_spin_orbit_coupling_eV": 4.04, "spin_orbit_coupling_included": true, "bare_ionisation_energy_eV": 2.12, "bare_electron_affinity_eV": -2.91}, "fit": "10 cells of RbDyO₂(0001) on 2 of SrS₂(112), with [1-100] along [11-1], in 99.5 Å² and 204 atoms; the film is strained by −0.4% and −4.0% in the plane and +1.2% along its normal", "values": {"valence_offset_eV": 1.28, "conduction_offset_eV": 3.94, "work_of_separation_J_per_m2": 0.27, "shortest_distance_across_A": 3.32, "interface_dipole_eV": -0.96, "alignment": "staggered (type II), with the lower conduction edge in SrS₂ and the higher valence edge in RbDyO₂"}, "standard_errors": {}, "definitions": {"valence_offset_eV": "The film's valence edge less the substrate's.", "conduction_offset_eV": "The film's conduction edge less the substrate's.", "work_of_separation_J_per_m2": "The energy to part the interface into two relaxed slabs, with the film still strained.", "shortest_distance_across_A": "The shortest distance between an atom of the substrate and one of the film.", "interface_dipole_eV": "How far joining raises the film's levels against the substrate's, from where a common vacuum level puts them."}, "search": ["the learned potential PET-MAD, with D3's dispersion, relaxed 32 placings, and has a work of separation of 0.50 J/m² for this one", "SrS₂ ends, before relaxing and in one cell of its face, in S, Sr₂S₂ at 0.7 Å, S at 1.4 Å, S at 2.9 Å", "RbDyO₂(0001) is made neutral by a partly filled outer plane, and ends, before relaxing and in 2 cells of its face, in Rb, O₂ at 2.1 Å", "the potential has no spin, and was given Y in place of Dy"], "other_endings": [], "bonding": "shortest distance across 3.32 Å (Rb–S, the film's atom first); contacts within 1.17 times their covalent radii and 0.7 Å of both atoms' shortest: Rb–S 6.0 per nm² at 3.32–3.73 Å", "structure": {"cell_A": [[5.762, 0.0, 0.0], [0.0, 17.261, 0.0], [0.0, 0.0, 53.76]], "symbols": "S Sr Sr S S S S Sr Sr S S S S Sr Sr S S S S Sr Sr S S S S Sr Sr S S S S Sr Sr S S S S Sr Sr S S S S Sr Sr S S S S Sr Sr S S S S Sr Sr S S S S Sr Sr S S S S Sr Sr S S S S Sr Sr S S S S Sr Sr S S S Rb O O Dy Dy O O Rb Rb O O Dy Dy O O Rb Rb O O Dy Dy O O Rb Rb O O Dy Dy O O Rb Rb O O Dy Dy O O Rb Rb O O Dy Dy O O Rb Rb O O Dy Dy O O Rb Rb O O Dy Dy O O Rb Rb O O Dy Dy O O Rb Rb O O Dy Dy O O Rb Rb O O Dy Dy O O Rb Rb O O Dy Dy O O Rb Rb O O Dy Dy O O Rb Rb O O Dy Dy O O Rb Rb O O Dy Dy O O Rb", "substrate_atoms": 84, "positions_from_the_learned_potential_A": [[4.64, 6.47, 6.52], [0.78, 17.23, 7.34], [0.79, 4.35, 7.34], [3.7, 1.1, 7.24], [3.71, 3.22, 7.24], [3.04, 6.48, 7.88], [1.26, 2.16, 9.42], [3.38, 4.31, 10.1], [3.39, 0.01, 10.1], [0.51, 5.42, 10.12], [0.52, 7.53, 10.12], [5.45, 2.16, 10.83], [3.81, 6.47, 12.28], [0.14, 0.0, 12.97], [0.14, 4.32, 12.97], [3.02, 1.11, 12.97], [3.02, 3.21, 12.97], [2.23, 6.47, 13.67], [0.58, 2.16, 15.14], [2.67, 4.32, 15.83], [2.67, 0.0, 15.83], [5.55, 5.42, 15.83], [5.55, 7.52, 15.83], [4.76, 2.16, 16.53], [3.11, 6.47, 18.0], [5.2, 0.0, 18.69], [5.2, 4.32, 18.69], [2.32, 1.11, 18.69], [2.32, 3.21, 18.69], [1.53, 6.47, 19.39], [5.65, 2.16, 20.86], [1.95, 4.32, 21.53], [1.95, 17.26, 21.52], [4.82, 5.42, 21.55], [4.83, 7.52, 21.56], [4.06, 2.16, 22.24], [2.31, 6.46, 23.86], [4.52, 17.24, 24.24], [4.54, 4.32, 24.26], [1.62, 1.09, 24.47], [1.64, 3.2, 24.5], [0.64, 6.43, 25.17], [4.64, 15.1, 6.52], [0.78, 8.6, 7.34], [0.79, 12.98, 7.34], [3.7, 9.73, 7.24], [3.71, 11.85, 7.24], [3.04, 15.11, 7.88], [1.26, 10.79, 9.42], [3.38, 12.94, 10.1], [3.39, 8.64, 10.1], [0.51, 14.05, 10.12], [0.52, 16.16, 10.12], [5.45, 10.79, 10.83], [3.81, 15.1, 12.28], [0.14, 8.63, 12.97], [0.14, 12.95, 12.97], [3.02, 9.74, 12.97], [3.02, 11.84, 12.97], [2.23, 15.1, 13.67], [0.58, 10.79, 15.14], [2.67, 12.95, 15.83], [2.67, 8.63, 15.83], [5.55, 14.05, 15.83], [5.55, 16.16, 15.83], [4.76, 10.79, 16.53], [3.11, 15.1, 18.0], [5.2, 8.63, 18.69], [5.2, 12.95, 18.69], [2.32, 9.74, 18.69], [2.32, 11.84, 18.69], [1.53, 15.1, 19.39], [5.66, 10.78, 20.87], [1.95, 12.94, 21.53], [1.96, 8.63, 21.54], [4.82, 14.04, 21.55], [4.82, 16.15, 21.53], [4.08, 10.78, 22.27], [2.3, 15.09, 23.82], [4.58, 8.59, 24.27], [4.57, 12.97, 24.26], [1.66, 9.73, 24.57], [1.67, 11.84, 24.54], [0.63, 15.14, 25.11], [1.9, 0.65, 47.24], [3.66, 0.65, 45.28], [0.89, 16.19, 45.38], [5.64, 0.65, 44.26], [2.78, 2.38, 44.13], [1.79, 0.65, 42.97], [4.74, 2.38, 43.02], [0.89, 16.19, 40.92], [3.77, 0.65, 40.92], [2.8, 16.19, 38.81], [5.68, 0.65, 38.81], [4.73, 2.38, 37.64], [1.85, 0.65, 37.64], [0.9, 2.38, 36.47], [3.78, 0.65, 36.47], [5.69, 0.65, 34.36], [2.81, 16.19, 34.36], [1.91, 0.66, 32.36], [4.73, 16.19, 32.31], [3.82, 0.66, 31.03], [0.93, 2.38, 31.18], [0.04, 0.66, 30.04], [2.8, 2.38, 29.94], [1.73, 0.65, 28.01], [1.9, 4.1, 47.24], [3.66, 4.1, 45.28], [0.89, 2.38, 45.38], [5.64, 4.1, 44.26], [2.78, 5.83, 44.13], [1.79, 4.1, 42.97], [4.74, 5.83, 43.02], [0.89, 2.38, 40.92], [3.77, 4.11, 40.92], [2.8, 2.38, 38.81], [5.68, 4.11, 38.81], [4.73, 5.83, 37.64], [1.85, 4.11, 37.64], [0.9, 5.83, 36.47], [3.78, 4.11, 36.47], [5.69, 4.11, 34.36], [2.81, 2.38, 34.36], [1.91, 4.11, 32.36], [4.73, 2.38, 32.31], [3.82, 4.11, 31.04], [0.93, 5.83, 31.17], [0.04, 4.11, 30.04], [2.82, 5.84, 29.95], [1.74, 4.13, 28.01], [1.9, 7.56, 47.24], [3.66, 7.56, 45.28], [0.89, 5.83, 45.38], [5.64, 7.56, 44.26], [2.78, 9.28, 44.13], [1.79, 7.56, 42.97], [4.74, 9.28, 43.02], [0.89, 5.83, 40.92], [3.77, 7.56, 40.92], [2.8, 5.83, 38.81], [5.68, 7.56, 38.81], [4.73, 9.28, 37.64], [1.85, 7.56, 37.64], [0.9, 9.29, 36.47], [3.78, 7.56, 36.47], [5.69, 7.56, 34.36], [2.81, 5.83, 34.36], [1.91, 7.56, 32.36], [4.73, 5.83, 32.31], [3.83, 7.56, 31.05], [0.93, 9.28, 31.18], [0.05, 7.56, 30.02], [2.82, 9.29, 29.96], [1.88, 7.59, 28.03], [1.9, 11.01, 47.24], [3.66, 11.01, 45.28], [0.89, 9.28, 45.38], [5.64, 11.01, 44.26], [2.78, 12.73, 44.13], [1.79, 11.01, 42.97], [4.74, 12.73, 43.02], [0.89, 9.28, 40.92], [3.77, 11.01, 40.92], [2.8, 9.28, 38.81], [5.68, 11.01, 38.81], [4.73, 12.74, 37.64], [1.85, 11.01, 37.64], [0.9, 12.74, 36.47], [3.78, 11.01, 36.47], [5.69, 11.01, 34.36], [2.81, 9.28, 34.36], [1.91, 11.01, 32.37], [4.74, 9.28, 32.32], [3.83, 11.01, 31.05], [0.93, 12.74, 31.18], [0.04, 11.01, 30.05], [2.82, 12.73, 29.97], [1.75, 10.99, 28.01], [1.9, 14.46, 47.24], [3.66, 14.46, 45.28], [0.89, 12.73, 45.38], [5.64, 14.46, 44.26], [2.78, 16.19, 44.13], [1.79, 14.46, 42.97], [4.74, 16.19, 43.02], [0.89, 12.74, 40.92], [3.77, 14.46, 40.92], [2.8, 12.74, 38.81], [5.68, 14.46, 38.81], [4.73, 16.19, 37.64], [1.85, 14.46, 37.64], [0.9, 16.19, 36.47], [3.78, 14.46, 36.47], [5.69, 14.46, 34.36], [2.81, 12.74, 34.36], [1.91, 14.47, 32.36], [4.74, 12.74, 32.32], [3.83, 14.46, 31.05], [0.93, 16.19, 31.17], [0.04, 14.46, 30.03], [2.81, 16.19, 29.95], [1.89, 14.43, 28.06]], "relaxed_positions_A": [[4.64, 6.47, 6.52], [0.78, 17.23, 7.34], [0.79, 4.35, 7.34], [3.7, 1.1, 7.24], [3.71, 3.22, 7.24], [3.04, 6.48, 7.88], [1.26, 2.16, 9.42], [3.38, 4.31, 10.1], [3.39, 0.01, 10.1], [0.51, 5.42, 10.12], [0.52, 7.53, 10.12], [5.45, 2.16, 10.83], [3.81, 6.47, 12.28], [0.14, 0.0, 12.97], [0.14, 4.32, 12.97], [3.02, 1.11, 12.97], [3.02, 3.21, 12.97], [2.23, 6.47, 13.67], [0.58, 2.16, 15.14], [2.67, 4.32, 15.83], [2.67, 0.0, 15.83], [5.55, 5.42, 15.83], [5.55, 7.52, 15.83], [4.76, 2.16, 16.53], [3.11, 6.47, 18.0], [5.2, 0.0, 18.69], [5.2, 4.32, 18.69], [2.32, 1.11, 18.69], [2.32, 3.21, 18.69], [1.53, 6.47, 19.39], [5.65, 2.16, 20.86], [1.96, 4.32, 21.57], [1.96, 17.26, 21.57], [4.83, 5.41, 21.55], [4.84, 7.53, 21.56], [4.07, 2.16, 22.26], [2.36, 6.47, 23.79], [4.53, 17.25, 24.32], [4.54, 4.32, 24.33], [1.62, 1.09, 24.42], [1.62, 3.21, 24.45], [0.66, 6.43, 25.08], [4.64, 15.1, 6.52], [0.78, 8.6, 7.34], [0.79, 12.98, 7.34], [3.7, 9.73, 7.24], [3.71, 11.85, 7.24], [3.04, 15.11, 7.88], [1.26, 10.79, 9.42], [3.38, 12.94, 10.1], [3.39, 8.64, 10.1], [0.51, 14.05, 10.12], [0.52, 16.16, 10.12], [5.45, 10.79, 10.83], [3.81, 15.1, 12.28], [0.14, 8.63, 12.97], [0.14, 12.95, 12.97], [3.02, 9.74, 12.97], [3.02, 11.84, 12.97], [2.23, 15.1, 13.67], [0.58, 10.79, 15.14], [2.67, 12.95, 15.83], [2.67, 8.63, 15.83], [5.55, 14.05, 15.83], [5.55, 16.16, 15.83], [4.76, 10.79, 16.53], [3.11, 15.1, 18.0], [5.2, 8.63, 18.69], [5.2, 12.95, 18.69], [2.32, 9.74, 18.69], [2.32, 11.84, 18.69], [1.53, 15.1, 19.39], [5.65, 10.78, 20.87], [1.96, 12.94, 21.58], [1.96, 8.63, 21.59], [4.83, 14.04, 21.55], [4.83, 16.16, 21.54], [4.08, 10.78, 22.3], [2.36, 15.1, 23.77], [4.57, 8.6, 24.36], [4.56, 12.97, 24.35], [1.65, 9.73, 24.51], [1.64, 11.85, 24.48], [0.64, 15.13, 25.03], [1.91, 0.66, 47.19], [3.68, 0.66, 45.23], [0.91, 16.19, 45.33], [5.66, 0.65, 44.21], [2.79, 2.38, 44.07], [1.8, 0.65, 42.92], [4.75, 2.38, 42.97], [0.91, 16.19, 40.86], [3.79, 0.66, 40.86], [2.82, 16.19, 38.76], [5.7, 0.66, 38.76], [4.75, 2.38, 37.59], [1.87, 0.66, 37.59], [0.92, 2.38, 36.42], [3.8, 0.66, 36.42], [5.71, 0.66, 34.31], [2.83, 16.19, 34.31], [1.92, 0.66, 32.25], [4.73, 16.19, 32.19], [3.83, 0.66, 30.96], [0.93, 2.38, 31.11], [0.05, 0.66, 29.95], [2.81, 2.38, 29.83], [1.76, 0.64, 28.01], [1.91, 4.11, 47.19], [3.68, 4.11, 45.23], [0.91, 2.38, 45.33], [5.66, 4.11, 44.21], [2.79, 5.83, 44.07], [1.8, 4.11, 42.92], [4.75, 5.83, 42.97], [0.91, 2.38, 40.86], [3.79, 4.11, 40.86], [2.82, 2.38, 38.76], [5.7, 4.11, 38.76], [4.75, 5.84, 37.59], [1.87, 4.11, 37.59], [0.92, 5.84, 36.42], [3.8, 4.11, 36.42], [5.71, 4.11, 34.31], [2.83, 2.38, 34.31], [1.92, 4.11, 32.25], [4.73, 2.38, 32.19], [3.83, 4.11, 30.96], [0.94, 5.84, 31.11], [0.05, 4.11, 29.94], [2.81, 5.84, 29.84], [1.76, 4.13, 28.0], [1.91, 7.56, 47.19], [3.68, 7.56, 45.23], [0.91, 5.83, 45.33], [5.66, 7.56, 44.21], [2.79, 9.28, 44.07], [1.8, 7.56, 42.92], [4.75, 9.28, 42.97], [0.91, 5.84, 40.86], [3.79, 7.56, 40.86], [2.82, 5.84, 38.76], [5.7, 7.56, 38.76], [4.75, 9.29, 37.59], [1.87, 7.56, 37.59], [0.92, 9.29, 36.42], [3.8, 7.56, 36.42], [5.71, 7.56, 34.31], [2.83, 5.84, 34.31], [1.92, 7.56, 32.25], [4.73, 5.83, 32.19], [3.84, 7.56, 30.97], [0.94, 9.29, 31.11], [0.06, 7.57, 29.94], [2.82, 9.3, 29.85], [1.84, 7.58, 28.03], [1.91, 11.01, 47.19], [3.68, 11.01, 45.23], [0.91, 9.29, 45.33], [5.66, 11.01, 44.21], [2.79, 12.74, 44.07], [1.8, 11.01, 42.92], [4.75, 12.74, 42.97], [0.91, 9.29, 40.86], [3.79, 11.01, 40.86], [2.82, 9.29, 38.76], [5.7, 11.01, 38.76], [4.75, 12.74, 37.59], [1.87, 11.01, 37.59], [0.92, 12.74, 36.42], [3.8, 11.01, 36.42], [5.71, 11.01, 34.31], [2.83, 9.29, 34.31], [1.92, 11.01, 32.25], [4.74, 9.28, 32.2], [3.84, 11.01, 30.97], [0.94, 12.74, 31.11], [0.06, 11.01, 29.95], [2.82, 12.73, 29.85], [1.78, 11.01, 28.01], [1.91, 14.46, 47.19], [3.68, 14.46, 45.23], [0.91, 12.74, 45.33], [5.66, 14.46, 44.21], [2.79, 16.19, 44.07], [1.8, 14.46, 42.92], [4.75, 16.19, 42.97], [0.91, 12.74, 40.86], [3.79, 14.47, 40.86], [2.82, 12.74, 38.76], [5.7, 14.47, 38.76], [4.75, 16.19, 37.59], [1.87, 14.47, 37.59], [0.92, 16.19, 36.42], [3.8, 14.47, 36.42], [5.71, 14.47, 34.31], [2.83, 12.74, 34.31], [1.93, 14.47, 32.25], [4.74, 12.74, 32.2], [3.84, 14.47, 30.97], [0.94, 16.19, 31.11], [0.06, 14.46, 29.94], [2.82, 16.19, 29.84], [1.87, 14.45, 28.04]], "largest_force_eV_per_A": 0.066}, "notes_on_the_results": {"warnings": ["In the slab of RbDyO₂, the elements' potentials have shifted from the bulk's by amounts that differ by 0.27 eV, and their mean places its edges.", "Alone, the slab of RbDyO₂ has states deep in its gap, as a face that isn't fully reconstructed does. Its bare levels, the dipole and the work may therefore be far from a real surface's, and so may the line-up where the crystals hardly bond."]}, "run_times": ["structure search with the learned potential PET-MAD and D3 (204 atoms): 256 s on 16 vCPUs (AMD EPYC).", "r²SCAN+rVV10 potentials and edges of a bulk crystal in our DFT code, 2 runs (4 to 6 atoms): 5 to 6 s each on 16 vCPUs (AMD EPYC).", "HSE06 band edges of a bulk crystal in our DFT code (6 atoms): 10 s on 16 vCPUs (AMD EPYC).", "HSE06 band edges of a bulk crystal in our DFT code (4 atoms): 16 s on 16 vCPUs (AMD EPYC).", "r²SCAN+rVV10 relaxation of a slab in our DFT code, 2 runs (84 to 204 atoms): 174 to 3,708 s each on 16 vCPUs (Intel Xeon).", "r²SCAN+rVV10 single point of a slab in our DFT code, 3 runs (84 to 204 atoms): 131 to 797 s each on 16 vCPUs (Intel Xeon).", "r²SCAN+rVV10 relaxation of a slab in our DFT code (120 atoms): 539 s on 16 vCPUs (Intel Xeon)."]}